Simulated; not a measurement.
{"series": "Adsorption of SiMe3Cl on NHx-ended nitrides, beyond DFT", "what_changes": "the nitride", "about": "These values are gathered from the members' own records, and the series may have further members that aren't given here. A pair of members is compared in the methods that have both. The methods disagree on it if two put it in opposite orders, each by more than any stated margin, and it's otherwise too close to tell if one is within that margin. Signs are counted likewise. A percentage is null where the mean size is within the margin. Agreement between methods doesn't show that they're right.", "quantities": [{"quantity": "adsorption energy, in eV", "methods_and_checks": ["Plane-wave PAW DFT, with one adsorbate in a periodic slab's cell. A learned potential proposed the poses, r²SCAN+rVV10 relaxed the best, and the other functionals took its lowest structure, which they relaxed again on metals and left as it was elsewhere, so another form may be lower in them. Each value is for the lowest structure found in which the adsorbate stays whole, counted from the clean slab and the free adsorbate, and is negative for binding. A member that reacted in every start, or in effect in its lowest structure, is missing. Reactions weren't searched for and no barrier was calculated, so a member with no remark on a lower product may be only metastable too. Members can also differ in their cell, as each one's coverage shows, and unlike surfaces in their slab's thickness and in how fully they're ended. The methods beyond DFT are single points on r²SCAN+rVV10's structures. The RPA takes the whole slab and PBEsol's orbitals, and rSE adds renormalised single excitations. A CCSD(T)-corrected value is RPA+rSE's on the slab, or failing that r²SCAN+rVV10's, plus CCSD(T)'s difference from it on a capped cluster."], "members": [{"member": "β-Si₃N₄(0001) with 6.0 NH₂ and 6.0 NH per nm²", "note": "0.7 per nm²; no bond to the surface; in r²SCAN+rVV10 its class is unchecked against measurements; in CCSD(T) its class is unchecked against measurements", "CCSD(T)-corrected": -0.38, "RPA+rSE": -0.4, "RPA": -0.31, "r²SCAN+rVV10": -0.44, "rev-vdW-DF2": -0.4, "RPBE-D3": -0.47, "HSE06-D3": -0.52, "ωB97M-V": -0.47}, {"member": "TiN(111), with a full layer of NH in the places of the next N", "note": "1.1 per nm²; no bond to the surface; in r²SCAN+rVV10 its class is unchecked against measurements; in RPA its class is unchecked against measurements", "RPA": -0.38, "r²SCAN+rVV10": -0.48, "rev-vdW-DF2": -0.42, "vdW-DF2": -0.44}], "agreement": {"margin": 0.05, "all methods": {"on_each_member's_sign": {"agree": 2, "disagree": 0}, "on_each_pair's_order": {"agree": 0, "disagree": 0, "too_close_to_tell": 1}}, "r²SCAN+rVV10 against RPA": {"on_each_member's_sign": {"agree": 2, "disagree": 0}, "on_each_pair's_order": {"agree": 0, "disagree": 0, "too_close_to_tell": 1}, "mean_difference": -0.115, "mean_absolute_difference_as_percent_of_the_mean_size": 33.3, "mean_absolute_difference_in_changes_between_members_as_percent_of_their_mean_size": 42.9}, "rev-vdW-DF2 against RPA": {"on_each_member's_sign": {"agree": 2, "disagree": 0}, "on_each_pair's_order": {"agree": 0, "disagree": 0, "too_close_to_tell": 1}, "mean_difference": -0.065, "mean_absolute_difference_as_percent_of_the_mean_size": 18.8, "mean_absolute_difference_in_changes_between_members_as_percent_of_their_mean_size": 71.4}}}]}